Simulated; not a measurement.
{"material": "Pnma LaAsTe(101) on P-42₁m BaTe₃(100)", "family": "junctions of semiconductors and insulators", "design": {"substrate": "BaTe3", "film": "LaAsTe", "fit": 1}, "method": "One abrupt interface between two stoichiometric slabs in vacuum, at 0 K, with the film strained to the substrate. Indices are on the axes of each space group's standard setting. Each crystal was relaxed beforehand in r²SCAN+rVV10 in VASP. The learned potential PET-MAD ranked its faces and endings, and with D3 chose the arrangement, and but for magnetic metals and some other magnets set the film's thinning and inner displacements and each slab's far face, which DFT holds as they are. r²SCAN+rVV10 in our DFT code (PAW, 480 eV, dipole correction) relaxed up to 6 Å on each side of the interface, and the same atoms of each slab alone, for up to three pairs of endings. The values are those of the pair with the highest work of separation less the cost of its two cuts, which is the potential's less what the bare slabs gain in DFT. Band edges are those of the unstrained bulk crystals in HSE06, plus any spin–orbit shift, lined up by the atoms' potentials in each slab's middle, and followed to the interface along any field there. The spin–orbit shifts of LaAsTe are HSE06's own, on that build. They're how far the whole zone's edges move, against the mean potential, when the coupling is turned on. The spin–orbit shifts of BaTe₃ are from r²SCAN in VASP.", "check_against_measurements": {"summary": "The valence offsets were compared with published measurements on 103 pairs, whatever face was measured, and the conduction offsets on 40, many of them derived from measured gaps. They were 0.91 and 0.93 eV off (root mean square). Half of the valence offsets were within 0.38 eV, but 19 missed by over 1 eV, and the worst by 3.9 eV. Sorted afterwards, those with a face that is said to be made neutral by a partly filled plane, or with a warning of a field, did no better than predicting no change, and those with a gap of over 6 eV were about 1.2 eV off. The work and the dipole are unchecked. About a fifth of the library was added after this comparison: most of its magnets, ordered alloys and semimetals, every crystal of over 24 atoms, and those with Pr, Nd or a noble gas.", "properties": {"valence offset": {"bar": "missed, with a mean error in a change of 0.92 eV, against a bar of 0.35 and 1.76 for predicting no change", "least_change_taken_as_resolved": "0.95 eV"}, "conduction offset": {"bar": "missed, with a mean error in a change of 0.70 eV, against a bar of 0.35 and 1.42 for predicting no change", "least_change_taken_as_resolved": "0.95 eV"}}}, "warnings": ["Nothing tests how far the two crystals would react in time, or whether this interface could be grown. Other faces, endings or oxygen contents can give very different values."], "caution": "Some of these results are doubtful; see the notes after them.", "substrate": {"formula": "BaTe3", "space_group": "P-42_1m", "lattice_lengths_A": [7.971, 7.971, 4.426], "face": "(100)", "cells_in_the_ending": 1, "outer_planes_before_relaxing": "Te, BaTe at 1.6 Å", "on_the_relaxed_bare_face": "each element's outermost atom lies at a depth of 0.0 Å for Te and 2.0 Å for Ba", "hse06_gap_eV": 1.37, "r2scan_rvv10_gap_without_spin_orbit_coupling_eV": 1.07, "spin_orbit_coupling_included": true, "bare_ionisation_energy_eV": 5.67, "bare_electron_affinity_eV": 4.3}, "film": {"formula": "LaAsTe", "space_group": "Pnma", "lattice_lengths_A": [7.898, 4.183, 10.36], "face": "(101)", "cells_in_the_ending": 1, "outer_planes_before_relaxing": "LaTe, Te at 1.2 Å, LaAs at 2.0 Å, As at 2.5 Å", "on_the_relaxed_bare_face": "each element's outermost atom lies at a depth of 0.0 Å for Te, 0.5 Å for La and 2.1 Å for As", "note": "The lattice lengths are the unstrained crystal's, and the bare levels the strained film's.", "hse06_gap_eV": 0.4, "r2scan_rvv10_gap_without_spin_orbit_coupling_eV": 0.27, "spin_orbit_coupling_included": true, "bare_ionisation_energy_eV": 4.1, "bare_electron_affinity_eV": 3.69}, "fit": "2 cells of LaAsTe(101) on 3 of BaTe₃(100), with [010] along [010], in 105.8 Å² and 168 atoms; the film is strained by +1.9% and −4.7% in the plane and +1.3% along its normal", "values": {"valence_offset_eV": 0.5, "conduction_offset_eV": -0.47, "work_of_separation_J_per_m2": 0.42, "shortest_distance_across_A": 3.22, "interface_dipole_eV": -1.07, "alignment": "straddling (type I), with the lower conduction edge in LaAsTe and the higher valence edge in LaAsTe"}, "standard_errors": {}, "definitions": {"valence_offset_eV": "The film's valence edge less the substrate's.", "conduction_offset_eV": "The film's conduction edge less the substrate's.", "work_of_separation_J_per_m2": "The energy to part the interface into two relaxed slabs, with the film still strained.", "shortest_distance_across_A": "The shortest distance between an atom of the substrate and one of the film.", "interface_dipole_eV": "How far joining raises the film's levels against the substrate's, from where a common vacuum level puts them."}, "search": ["the learned potential PET-MAD, with D3's dispersion, relaxed 32 placings, and has a work of separation of 0.47 J/m² for this one", "BaTe₃ ends, before relaxing and in one cell of its face, in Te, BaTe at 1.6 Å", "LaAsTe ends, before relaxing and in one cell of its face, in LaTe, Te at 1.2 Å, LaAs at 2.0 Å, As at 2.5 Å"], "other_endings": [], "bonding": "shortest distance across 3.22 Å (La–Te, the film's atom first); contacts within 1.17 times their covalent radii and 0.7 Å of both atoms' shortest: La–Te 4.7 per nm² at 3.22–3.32 Å, Te–Ba 0.9 per nm² at 3.86 Å", "structure": {"cell_A": [[0.0, 7.971, 0.0], [-13.279, 0.0, 0.0], [0.0, 0.0, 64.0]], "symbols": "Te Ba Te Te Te Ba Te Te Te Ba Te Te Te Ba Te Te Te Ba Te Te Te Ba Te Te Te Ba Te Te Te Ba Te Te Te Ba Te Te Te Ba Te Te Te Ba Te Te Te Ba Te Te Te Ba Te Te Te Ba Te Te Te Ba Te Te Te Ba Te Te Te Ba Te Te Te Ba Te Te Te La Te As La As As La As Te La Te Te La Te As La As As La As Te La Te Te La Te As La As As La As Te La Te Te La Te As La As As La As Te La Te Te La Te As La As As La As Te La Te Te La Te As La As As La As Te La Te Te La Te As La As As La As Te La Te Te La Te As La As As La As Te La Te", "substrate_atoms": 72, "positions_from_the_learned_potential_A": [[-6.67, 1.98, 6.89], [-8.85, 3.97, 8.89], [-4.92, 0.34, 8.33], [-6.6, 6.57, 9.95], [-6.63, 2.36, 11.02], [-8.85, 0.0, 12.57], [-8.32, 3.99, 12.57], [-6.66, 5.59, 14.17], [-6.62, 1.6, 14.95], [-8.85, 3.99, 16.55], [-4.96, 0.0, 16.55], [-6.62, 6.37, 18.15], [-6.66, 2.38, 18.94], [-8.85, 0.0, 20.54], [-8.32, 3.99, 20.54], [-6.66, 5.59, 22.14], [-6.62, 1.6, 22.92], [-8.85, 3.99, 24.52], [-4.96, 0.0, 24.52], [-6.67, 6.39, 26.17], [-6.87, 2.39, 26.8], [-8.8, 7.85, 28.56], [-7.76, 4.15, 28.72], [-5.15, 5.25, 29.28], [-2.25, 1.98, 6.89], [-4.42, 3.97, 8.89], [-0.5, 0.34, 8.33], [-2.17, 6.57, 9.95], [-2.2, 2.36, 11.02], [-4.43, 0.0, 12.57], [-3.89, 3.99, 12.57], [-2.23, 5.59, 14.17], [-2.2, 1.6, 14.95], [-4.43, 3.99, 16.55], [-0.54, 0.0, 16.55], [-2.2, 6.37, 18.15], [-2.23, 2.38, 18.94], [-4.43, 0.0, 20.54], [-3.89, 3.99, 20.54], [-2.23, 5.59, 22.14], [-2.2, 1.6, 22.92], [-4.43, 3.99, 24.52], [-0.54, 0.0, 24.52], [-2.12, 6.28, 26.18], [-2.03, 2.71, 26.92], [-4.29, 0.51, 27.91], [-3.51, 3.22, 30.16], [-2.73, 7.4, 30.64], [-11.1, 1.98, 6.89], [-13.28, 3.97, 8.89], [-9.35, 0.34, 8.33], [-11.03, 6.57, 9.95], [-11.06, 2.36, 11.02], [0.0, 0.0, 12.57], [-12.74, 3.99, 12.57], [-11.08, 5.59, 14.17], [-11.05, 1.6, 14.95], [0.0, 3.99, 16.55], [-9.39, 0.0, 16.55], [-11.05, 6.37, 18.15], [-11.08, 2.38, 18.94], [0.0, 0.0, 20.54], [-12.74, 3.99, 20.54], [-11.08, 5.59, 22.14], [-11.05, 1.6, 22.92], [0.0, 3.99, 24.52], [-9.39, 0.0, 24.52], [-11.01, 6.39, 26.23], [-10.97, 2.59, 27.37], [-0.06, 0.12, 28.4], [-12.53, 4.3, 28.97], [-11.03, 6.04, 30.57], [-3.44, 1.41, 57.11], [-5.84, 3.4, 56.54], [-8.95, 3.42, 55.85], [-12.64, 1.42, 55.03], [-1.91, 3.41, 54.97], [-6.65, 1.41, 54.41], [-5.09, 3.41, 53.75], [-9.9, 1.42, 53.5], [-12.51, 3.42, 53.46], [-2.62, 1.42, 52.57], [-5.84, 1.41, 51.44], [-8.38, 3.41, 51.37], [-11.83, 1.43, 50.62], [-1.09, 3.42, 50.56], [-4.29, 3.43, 49.45], [-7.76, 1.41, 48.64], [-10.29, 3.4, 48.6], [-1.78, 1.38, 48.13], [-0.29, 3.45, 47.5], [-5.04, 1.44, 47.03], [-7.58, 3.43, 47.0], [-11.04, 1.41, 46.19], [-0.96, 1.41, 45.08], [-3.5, 3.41, 45.01], [-6.95, 1.43, 44.26], [-9.49, 3.42, 44.19], [-12.69, 3.43, 43.08], [-2.88, 1.41, 42.27], [-5.41, 3.4, 42.24], [-10.18, 1.38, 41.77], [-8.69, 3.45, 41.14], [-0.16, 1.44, 40.67], [-2.7, 3.43, 40.63], [-6.16, 1.41, 39.82], [-9.36, 1.41, 38.72], [-11.9, 3.41, 38.64], [-2.07, 1.43, 37.9], [-4.61, 3.42, 37.83], [-7.82, 3.43, 36.72], [-11.2, 1.43, 35.83], [-0.5, 3.42, 35.86], [-5.32, 1.41, 35.49], [-3.75, 3.42, 34.84], [-8.51, 1.42, 34.35], [-11.1, 3.4, 34.25], [-1.42, 1.47, 33.53], [-4.54, 1.39, 32.55], [-7.07, 3.39, 32.37], [-3.44, 5.4, 57.11], [-5.84, 7.39, 56.54], [-8.95, 7.4, 55.85], [-12.64, 5.41, 55.03], [-1.91, 7.4, 54.97], [-6.65, 5.4, 54.41], [-5.09, 7.39, 53.75], [-9.9, 5.41, 53.5], [-12.51, 7.4, 53.46], [-2.62, 5.41, 52.57], [-5.84, 5.39, 51.44], [-8.38, 7.39, 51.37], [-11.83, 5.42, 50.62], [-1.09, 7.41, 50.56], [-4.29, 7.41, 49.45], [-7.76, 5.39, 48.64], [-10.29, 7.38, 48.6], [-1.78, 5.37, 48.13], [-0.29, 7.43, 47.5], [-5.04, 5.43, 47.03], [-7.58, 7.42, 47.0], [-11.04, 5.4, 46.19], [-0.96, 5.39, 45.08], [-3.5, 7.39, 45.01], [-6.95, 5.42, 44.26], [-9.49, 7.41, 44.19], [-12.69, 7.41, 43.08], [-2.88, 5.39, 42.27], [-5.41, 7.38, 42.24], [-10.18, 5.37, 41.77], [-8.69, 7.43, 41.14], [-0.16, 5.43, 40.67], [-2.7, 7.42, 40.63], [-6.16, 5.4, 39.82], [-9.36, 5.39, 38.72], [-11.9, 7.39, 38.64], [-2.07, 5.42, 37.9], [-4.61, 7.41, 37.83], [-7.82, 7.38, 36.71], [-11.2, 5.41, 35.81], [-0.53, 7.4, 35.8], [-5.33, 5.42, 35.46], [-3.79, 7.38, 34.87], [-8.56, 5.42, 34.23], [-11.12, 7.42, 34.24], [-1.42, 5.35, 33.56], [-4.5, 5.4, 32.48], [-7.14, 7.44, 32.07]], "relaxed_positions_A": [[-6.67, 1.98, 6.89], [-8.85, 3.97, 8.89], [-4.92, 0.34, 8.33], [-6.6, 6.57, 9.95], [-6.63, 2.36, 11.02], [-8.85, 0.0, 12.57], [-8.32, 3.99, 12.57], [-6.66, 5.59, 14.17], [-6.62, 1.6, 14.95], [-8.85, 3.99, 16.55], [-4.96, 0.0, 16.55], [-6.62, 6.37, 18.15], [-6.66, 2.38, 18.94], [-8.85, 0.0, 20.54], [-8.32, 3.99, 20.54], [-6.66, 5.59, 22.14], [-6.62, 1.6, 22.92], [-8.85, 3.99, 24.52], [-4.96, 0.0, 24.52], [-6.66, 6.41, 26.15], [-6.89, 2.4, 26.78], [-8.81, 7.86, 28.54], [-7.79, 4.1, 28.76], [-5.17, 5.21, 29.26], [-2.25, 1.98, 6.89], [-4.42, 3.97, 8.89], [-0.5, 0.34, 8.33], [-2.17, 6.57, 9.95], [-2.2, 2.36, 11.02], [-4.43, 0.0, 12.57], [-3.89, 3.99, 12.57], [-2.23, 5.59, 14.17], [-2.2, 1.6, 14.95], [-4.43, 3.99, 16.55], [-0.54, 0.0, 16.55], [-2.2, 6.37, 18.15], [-2.23, 2.38, 18.94], [-4.43, 0.0, 20.54], [-3.89, 3.99, 20.54], [-2.23, 5.59, 22.14], [-2.2, 1.6, 22.92], [-4.43, 3.99, 24.52], [-0.54, 0.0, 24.52], [-2.15, 6.34, 26.16], [-2.0, 2.65, 26.92], [-4.32, 0.55, 27.93], [-3.45, 3.28, 30.18], [-2.78, 7.39, 30.62], [-11.1, 1.98, 6.89], [-13.28, 3.97, 8.89], [-9.35, 0.34, 8.33], [-11.03, 6.57, 9.95], [-11.06, 2.36, 11.02], [0.0, 0.0, 12.57], [-12.74, 3.99, 12.57], [-11.08, 5.59, 14.17], [-11.05, 1.6, 14.95], [0.0, 3.99, 16.55], [-9.39, 0.0, 16.55], [-11.05, 6.37, 18.15], [-11.08, 2.38, 18.94], [0.0, 0.0, 20.54], [-12.74, 3.99, 20.54], [-11.08, 5.59, 22.14], [-11.05, 1.6, 22.92], [0.0, 3.99, 24.52], [-9.39, 0.0, 24.52], [-11.02, 6.4, 26.2], [-10.95, 2.61, 27.36], [-0.02, 0.09, 28.41], [-12.56, 4.27, 28.96], [-11.03, 5.98, 30.55], [-3.39, 1.41, 57.14], [-5.79, 3.4, 56.57], [-8.91, 3.41, 55.88], [-12.59, 1.42, 55.07], [-1.86, 3.41, 55.01], [-6.6, 1.41, 54.44], [-5.05, 3.4, 53.78], [-9.86, 1.42, 53.54], [-12.47, 3.41, 53.49], [-2.58, 1.42, 52.6], [-5.8, 1.41, 51.48], [-8.33, 3.4, 51.4], [-11.79, 1.43, 50.66], [-1.05, 3.42, 50.59], [-4.25, 3.42, 49.48], [-7.71, 1.41, 48.67], [-10.25, 3.39, 48.63], [-1.73, 1.38, 48.16], [-0.24, 3.44, 47.54], [-5.0, 1.44, 47.06], [-7.54, 3.43, 47.03], [-10.99, 1.41, 46.22], [-0.92, 1.41, 45.11], [-3.45, 3.4, 45.04], [-6.91, 1.43, 44.29], [-9.44, 3.42, 44.22], [-12.65, 3.42, 43.11], [-2.83, 1.41, 42.3], [-5.37, 3.39, 42.27], [-10.13, 1.38, 41.8], [-8.64, 3.44, 41.17], [-0.12, 1.44, 40.7], [-2.66, 3.43, 40.67], [-6.11, 1.41, 39.85], [-9.31, 1.41, 38.75], [-11.85, 3.4, 38.68], [-2.02, 1.43, 37.93], [-4.56, 3.42, 37.86], [-7.74, 3.42, 36.73], [-11.18, 1.42, 35.91], [-0.49, 3.41, 35.9], [-5.25, 1.41, 35.49], [-3.67, 3.42, 34.79], [-8.51, 1.41, 34.36], [-11.09, 3.4, 34.26], [-1.53, 1.47, 33.59], [-4.63, 1.38, 32.5], [-7.12, 3.4, 32.34], [-3.39, 5.39, 57.14], [-5.79, 7.38, 56.57], [-8.91, 7.4, 55.88], [-12.59, 5.41, 55.07], [-1.86, 7.39, 55.01], [-6.6, 5.39, 54.44], [-5.05, 7.39, 53.78], [-9.86, 5.4, 53.54], [-12.47, 7.4, 53.49], [-2.58, 5.41, 52.6], [-5.8, 5.39, 51.48], [-8.33, 7.39, 51.4], [-11.79, 5.41, 50.66], [-1.05, 7.41, 50.59], [-4.25, 7.41, 49.48], [-7.71, 5.39, 48.67], [-10.25, 7.38, 48.63], [-1.73, 5.37, 48.16], [-0.24, 7.43, 47.54], [-5.0, 5.42, 47.06], [-7.54, 7.42, 47.03], [-10.99, 5.39, 46.22], [-0.92, 5.39, 45.11], [-3.45, 7.39, 45.04], [-6.91, 5.41, 44.29], [-9.44, 7.41, 44.22], [-12.65, 7.41, 43.11], [-2.83, 5.39, 42.3], [-5.37, 7.38, 42.27], [-10.13, 5.37, 41.8], [-8.64, 7.43, 41.17], [-0.12, 5.42, 40.7], [-2.66, 7.42, 40.67], [-6.11, 5.39, 39.85], [-9.31, 5.39, 38.75], [-11.85, 7.39, 38.68], [-2.02, 5.41, 37.93], [-4.56, 7.41, 37.86], [-7.73, 7.38, 36.73], [-11.18, 5.41, 35.88], [-0.52, 7.4, 35.85], [-5.27, 5.41, 35.48], [-3.72, 7.38, 34.83], [-8.54, 5.42, 34.27], [-11.12, 7.41, 34.24], [-1.52, 5.36, 33.61], [-4.58, 5.42, 32.46], [-7.23, 7.43, 32.04]], "largest_force_eV_per_A": 0.026}, "notes_on_the_results": {"warnings": ["The joined cell has next to no gap in r²SCAN, so the offsets depend on how the states there are filled.", "The joined cell has rearranged, moving an atom of Te in BaTe₃ by 2.0 Å, and another search could end elsewhere.", "The comparison with measurements had no search of the whole zone, and took every spin–orbit shift from r²SCAN, so it doesn't test how the edges of LaAsTe are found here."]}, "run_times": ["structure search with the learned potential PET-MAD and D3 (168 atoms): 269 s on 16 vCPUs (AMD EPYC).", "r²SCAN+rVV10 potentials and edges of a bulk crystal in our DFT code, 2 runs (8 to 12 atoms): 6 to 10 s each on 16 vCPUs (AMD EPYC, Intel Xeon).", "HSE06 band edges of a bulk crystal in our DFT code, 2 runs (8 to 12 atoms): 24 to 32 s each on 16 vCPUs (AMD EPYC, Intel Xeon).", "r²SCAN+rVV10 relaxation of a slab in our DFT code, 3 runs (72 to 168 atoms): 77 to 1,133 s each on 16 vCPUs (AMD EPYC, Intel Xeon).", "r²SCAN+rVV10 single point of a slab in our DFT code, 3 runs (72 to 168 atoms): 95 to 553 s each on 16 vCPUs (Intel Xeon).", "HSE06 band edges of BaTe₃, at listed points and over the zone, in our DFT code (8 atoms): 19 s on 16 vCPUs (AMD EPYC).", "HSE06 band edges of LaAsTe, at listed points and over the zone, in our DFT code (12 atoms): 36 s on 16 vCPUs (AMD EPYC).", "HSE06 band edges of LaAsTe over the zone, without and with spin–orbit coupling, each started from r²SCAN, in our DFT code (12 atoms): 912 s on 16 vCPUs (Intel Xeon)."]}